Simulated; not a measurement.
{"material": "P6₃/mmc Ti₂AlC(0001) on P4/nmm BaHCl(001)", "family": "metals on semiconductors and insulators", "design": {"substrate": "BaHCl", "film": "Ti2AlC", "fit": 1}, "method": "One abrupt interface between two stoichiometric slabs in vacuum, at 0 K, with the film strained to the substrate. Indices are on the axes of each space group's standard setting. Each crystal was relaxed beforehand in r²SCAN+rVV10 in VASP. The learned potential PET-MAD ranked its faces and endings, and with D3 chose the arrangement, and but for magnetic metals and some other magnets set the film's thinning and inner displacements and each slab's far face, which DFT holds as they are. r²SCAN+rVV10 in our DFT code (PAW, 480 eV, dipole correction) relaxed up to 6 Å on each side of the interface, and the same atoms of each slab alone, for up to three pairs of endings. The values are those of the pair with the highest work of separation less the cost of its two cuts, which is the potential's less what the bare slabs gain in DFT. Band edges are those of the unstrained bulk crystals in HSE06, plus any spin–orbit shift from r²SCAN in VASP, lined up by the atoms' potentials in each slab's middle, and followed to the interface along any field there.", "check_against_measurements": {"summary": "The barriers were compared with published measurements on 249 pairs, whatever face was measured and with a pair's two barriers related by its measured gap, and were 0.45 eV off for electrons and 0.53 for holes (root mean square), with the largest misses on wide gaps. Their differences between two substrates under one metal beat predicting none, though for electrons only narrowly without the gaps of over 5 eV, but those between two metals on one substrate didn't: they were 0.44 eV off against 0.38, though 70% of those measured at 0.2 eV or more had the right sign. The works were compared with those of 62 pairs, mostly from liquid drops on ceramics or glass and then raised by 28% (the median by which the solid metals' calculated surface energies exceed their liquids' measured surface tensions), and were 0.76 J/m² too high on average, most of all on nitrides, SiC and diamond, and their differences were worse than predicting none (1.04 against 0.54 J/m²). The dipole is unchecked. Where two metals' barriers were calculated to differ by 0.65 eV or more, the measured difference was typically a third of that, so a ranking of metals is the calculation's, and may not hold in real contacts. The 25 electron barriers that were calculated at 0.6 eV or less, with 1.5 eV or more for holes, were 0.5 eV too low on average. About a fifth of the library was added after this comparison: most of its magnets, ordered alloys and semimetals, every crystal of over 24 atoms, and those with Pr, Nd or a noble gas. Eleven electron barriers with those metals, seven of them Cr's, were then 0.77 eV off, or 0.43 without Cr on BN, which was 2.2 eV too low. Three more were stopped unfinished.", "properties": {"electron barrier": {"bar": "missed, with an error in a change of substrate of 0.63 eV, against a bar of 0.40 and 1.31 for predicting no change", "least_change_taken_as_resolved": "0.65 eV"}, "hole barrier": {"bar": "missed, with an error in a change of substrate of 0.80 eV, against a bar of 0.40 and 1.71 for predicting no change", "least_change_taken_as_resolved": "0.8 eV"}}, "failed": {"a barrier's change between two metals on one substrate": "an error of 0.44 eV, against a bar of 0.40 and 0.38 for predicting no change", "work of separation": "an error in a change of 1.04 J/m², against a bar of 0.45 and 0.54 for predicting no change"}}, "known_limit": "Against measurements of liquid metals on crystals with a gap, this method's works of separation did worse than predicting no change. They are those of ideal, clean faces, and can be many times the measured ones, above all on diamond, SiC and nitrides.", "warnings": ["Nothing tests how far the two crystals would react in time, or whether this interface could be grown. Other faces, endings or oxygen contents can give very different values."], "substrate": {"formula": "BaHCl", "space_group": "P4/nmm", "lattice_lengths_A": [4.369, 4.369, 7.188], "face": "(001)", "cells_in_the_ending": 1, "outer_planes_before_relaxing": "Cl, Ba at 1.0 Å, H₂ at 2.5 Å", "on_the_relaxed_bare_face": "each element's outermost atom lies at a depth of 0.0 Å for Cl, 1.0 Å for Ba and 2.5 Å for H", "hse06_gap_eV": 4.43, "r2scan_rvv10_gap_without_spin_orbit_coupling_eV": 3.65, "spin_orbit_coupling_included": true, "bare_ionisation_energy_eV": 6.4, "bare_electron_affinity_eV": 1.96}, "film": {"formula": "Ti2AlC", "space_group": "P6_3/mmc", "lattice_lengths_A": [3.052, 3.052, 13.682], "face": "(0001)", "cells_in_the_ending": 1, "outer_planes_before_relaxing": "Ti, C at 1.1 Å, Ti at 2.3 Å", "on_the_relaxed_bare_face": "each element's outermost atom lies at a depth of 0.0 Å for Ti, 1.1 Å for C and 4.6 Å for Al", "note": "The lattice lengths are the unstrained crystal's, and the bare levels the strained film's.", "bare_work_function_eV": 4.81}, "fit": "12 cells of Ti₂AlC(0001) on 5 of BaHCl(001), with [11-20] along [110], in 95.4 Å² and 186 atoms; the film is strained by +1.2% and −2.6% in the plane and +0.5% along its normal", "values": {"electron_barrier_eV": 0.57, "hole_barrier_eV": 3.87, "work_of_separation_J_per_m2": 1.02, "shortest_distance_across_A": 2.45, "interface_dipole_eV": 2.28}, "standard_errors": {}, "definitions": {"electron_barrier_eV": "The substrate's conduction edge less the Fermi level.", "hole_barrier_eV": "The Fermi level less the substrate's valence edge.", "work_of_separation_J_per_m2": "The energy to part the interface into two relaxed slabs, with the film still strained.", "shortest_distance_across_A": "The shortest distance between an atom of the substrate and one of the film.", "interface_dipole_eV": "How far joining raises the film's levels against the substrate's, from where a common vacuum level puts them."}, "search": ["the learned potential PET-MAD, with D3's dispersion, relaxed 32 placings of 2 pairs of endings, and has a work of separation of 1.18 J/m² for this one", "BaHCl ends, before relaxing and in one cell of its face, in Cl, Ba at 1.0 Å, H₂ at 2.5 Å", "Ti₂AlC ends, before relaxing and in one cell of its face, in Ti, C at 1.1 Å, Ti at 2.3 Å"], "other_endings": ["in the same DFT with Ti₂AlC ending in Al, Ti at 2.3 Å, which ranks 0.76 J/m² behind: electron barrier 1.77 eV, hole barrier 2.67 eV, dipole +0.54 eV and work of separation 0.27 J/m², with a bare work function of 4.27 eV for Ti₂AlC and Al–Cl nearest across (its joined cell's furthest atom, of Cl, moved 0.43 Å)"], "bonding": "shortest distance across 2.45 Å (Ti–Cl, the film's atom first); contacts within 1.17 times their covalent radii and 0.7 Å of both atoms' shortest: Ti–Cl 13.6 per nm² at 2.45–2.86 Å, Ti–Ba 1.0 per nm² at 3.44 Å", "structure": {"cell_A": [[4.369, 4.369, 0.0], [-13.107, 8.738, 0.0], [0.0, 0.0, 48.0]], "symbols": "Cl Ba H H Ba Cl Cl Ba H H Ba Cl Cl Ba H H Ba Cl Cl Ba H H Ba Cl Cl Ba H H Ba Cl Cl Ba H H Ba Cl Cl Ba H H Ba Cl Cl Ba H H Ba Cl Cl Ba H H Ba Cl Cl Ba H H Ba Cl Cl Ba H H Ba Cl Cl Ba H H Ba Cl Cl Ba H H Ba Cl Cl Ba H H Ba Cl Cl Ba H H Ba Cl Al Ti C Ti Al Ti C Ti Al Ti C Ti Al Ti C Ti Al Ti C Ti Al Ti C Ti Al Ti C Ti Al Ti C Ti Al Ti C Ti Al Ti C Ti Al Ti C Ti Al Ti C Ti Al Ti C Ti Al Ti C Ti Al Ti C Ti Al Ti C Ti Al Ti C Ti Al Ti C Ti Al Ti C Ti Al Ti C Ti Al Ti C Ti Al Ti C Ti Al Ti C Ti Al Ti C Ti", "substrate_atoms": 90, "positions_from_the_learned_potential_A": [[-6.55, 8.74, 7.43], [-8.74, 10.92, 8.47], [-8.74, 8.73, 9.96], [-6.56, 10.92, 9.96], [-6.56, 8.74, 11.45], [-8.74, 10.92, 12.44], [-6.55, 8.74, 14.64], [-8.74, 10.92, 15.64], [-8.74, 8.74, 17.14], [-6.55, 10.92, 17.14], [-6.55, 8.74, 18.63], [-8.74, 10.92, 19.63], [-6.55, 8.74, 21.83], [-8.74, 10.91, 22.76], [-8.79, 8.76, 24.39], [-6.6, 10.95, 24.39], [-6.62, 8.78, 25.9], [-8.72, 10.85, 27.16], [-2.18, 4.37, 7.43], [-4.37, 6.55, 8.47], [-4.37, 4.37, 9.96], [-2.19, 6.55, 9.96], [-2.19, 4.37, 11.45], [-4.37, 6.55, 12.44], [-2.18, 4.37, 14.64], [-4.37, 6.55, 15.64], [-4.37, 4.37, 17.14], [-2.18, 6.55, 17.14], [-2.18, 4.37, 18.63], [-4.37, 6.55, 19.63], [-2.18, 4.37, 21.83], [-4.37, 6.55, 22.82], [-4.32, 4.39, 24.36], [-2.21, 6.51, 24.36], [-2.02, 4.25, 25.73], [-3.87, 5.92, 27.41], [-6.55, 4.37, 7.43], [-8.74, 6.55, 8.47], [-4.37, 8.73, 9.96], [-6.56, 6.55, 9.96], [-2.19, 8.74, 11.45], [-8.74, 6.55, 12.44], [-2.18, 8.74, 14.64], [-8.74, 6.55, 15.64], [-4.37, 8.74, 17.14], [-6.55, 6.55, 17.14], [-2.18, 8.74, 18.63], [-8.74, 6.55, 19.63], [-2.18, 8.74, 21.83], [-8.75, 6.55, 22.83], [-4.39, 8.74, 24.47], [-6.57, 6.56, 24.47], [-2.14, 8.68, 25.86], [-9.36, 7.09, 27.29], [-10.92, 8.74, 7.43], [0.0, 2.18, 8.47], [-8.74, 13.1, 9.96], [2.18, 2.18, 9.96], [-10.93, 8.74, 11.45], [0.0, 2.18, 12.44], [-10.92, 8.74, 14.64], [0.0, 2.18, 15.64], [0.0, 0.0, 17.14], [2.18, 2.18, 17.14], [-10.92, 8.74, 18.63], [0.0, 2.18, 19.63], [-10.92, 8.74, 21.83], [-0.0, 2.18, 22.71], [4.3, 4.37, 24.29], [2.16, 2.23, 24.29], [-11.07, 8.86, 25.71], [-0.08, 2.14, 27.28], [2.19, 4.37, 7.43], [0.0, 6.55, 8.47], [-0.0, 4.37, 9.96], [-2.19, 2.18, 9.96], [2.18, 4.37, 11.45], [-0.0, 6.55, 12.44], [2.18, 4.37, 14.64], [-0.0, 6.55, 15.64], [0.0, 4.37, 17.14], [-2.18, 2.18, 17.14], [2.18, 4.37, 18.63], [-0.0, 6.55, 19.63], [2.18, 4.37, 21.83], [0.0, 6.56, 22.8], [0.07, 4.31, 24.26], [-2.12, 2.13, 24.29], [2.18, 4.36, 25.76], [0.03, 6.57, 26.67], [2.07, 4.38, 40.57], [-1.81, 1.69, 38.33], [0.87, 5.57, 37.16], [2.08, 4.36, 36.01], [-1.79, 1.68, 33.76], [2.08, 4.36, 31.48], [0.87, 5.57, 30.27], [-1.79, 1.69, 29.17], [-0.12, 2.19, 40.57], [0.38, 3.88, 38.33], [-1.32, 3.39, 37.16], [-0.1, 2.17, 36.01], [0.39, 3.86, 33.76], [-0.1, 2.17, 31.5], [-1.32, 3.39, 30.33], [0.38, 3.87, 29.17], [-8.13, 12.39, 40.57], [-12.0, 9.7, 38.33], [-0.59, 0.48, 37.16], [-8.11, 12.37, 36.01], [-11.99, 9.69, 33.76], [-8.1, 12.36, 31.48], [-0.59, 0.48, 30.33], [-12.0, 9.71, 29.22], [-7.4, 9.48, 40.57], [-6.9, 11.16, 38.33], [-8.6, 10.67, 37.16], [-7.38, 9.45, 36.01], [-6.89, 11.14, 33.76], [-7.39, 9.47, 31.51], [-8.59, 10.66, 30.33], [-6.91, 11.14, 29.14], [-10.31, 10.2, 40.57], [-9.82, 11.89, 38.33], [1.6, 2.66, 37.16], [-10.3, 10.18, 36.01], [-9.8, 11.87, 33.76], [-10.29, 10.17, 31.48], [1.6, 2.66, 30.33], [-9.82, 11.88, 29.2], [-9.58, 7.29, 40.57], [-9.09, 8.98, 38.33], [-10.78, 8.49, 37.16], [-9.57, 7.27, 36.01], [-9.08, 8.96, 33.76], [-9.57, 7.28, 31.49], [-10.77, 8.47, 30.3], [-9.07, 8.98, 29.14], [-4.48, 8.75, 40.57], [-8.36, 6.06, 38.33], [-5.69, 9.94, 37.16], [-4.47, 8.72, 36.01], [-8.35, 6.05, 33.76], [-4.48, 8.74, 31.54], [-5.69, 9.95, 30.35], [-8.32, 6.02, 29.2], [-6.67, 6.56, 40.57], [-6.18, 8.25, 38.33], [-7.87, 7.76, 37.16], [-6.65, 6.54, 36.01], [-6.16, 8.23, 33.76], [-6.67, 6.55, 31.54], [-7.88, 7.76, 30.35], [-6.17, 8.25, 29.29], [-1.57, 8.02, 40.57], [-5.45, 5.33, 38.33], [-7.14, 4.85, 37.16], [-1.56, 8.0, 36.01], [-5.43, 5.32, 33.76], [-1.55, 7.99, 31.51], [-7.14, 4.85, 30.41], [-5.49, 5.36, 29.24], [-0.84, 5.11, 40.57], [-0.35, 6.79, 38.33], [-2.04, 6.3, 37.16], [-0.83, 5.08, 36.01], [-0.34, 6.77, 33.76], [-0.81, 5.08, 31.48], [-2.05, 6.32, 30.34], [-0.38, 6.79, 29.14], [-3.76, 5.83, 40.57], [-3.26, 7.52, 38.33], [-4.96, 7.03, 37.16], [-3.74, 5.81, 36.01], [-3.25, 7.5, 33.76], [-3.74, 5.81, 31.53], [-4.96, 7.04, 30.4], [-3.28, 7.57, 29.24], [-3.03, 2.92, 40.57], [-2.53, 4.61, 38.33], [-4.23, 4.12, 37.16], [-3.01, 2.9, 36.01], [-2.52, 4.59, 33.76], [-3.02, 2.88, 31.47], [-4.24, 4.11, 30.33], [-2.56, 4.64, 29.25]], "relaxed_positions_A": [[-6.55, 8.74, 7.43], [-8.74, 10.92, 8.47], [-8.74, 8.73, 9.96], [-6.56, 10.92, 9.96], [-6.56, 8.74, 11.45], [-8.74, 10.92, 12.44], [-6.55, 8.74, 14.64], [-8.74, 10.92, 15.64], [-8.74, 8.74, 17.14], [-6.55, 10.92, 17.14], [-6.55, 8.74, 18.63], [-8.74, 10.92, 19.63], [-6.55, 8.74, 21.83], [-8.74, 10.92, 22.8], [-8.8, 8.76, 24.38], [-6.59, 10.96, 24.38], [-6.62, 8.79, 25.94], [-8.73, 10.89, 27.09], [-2.18, 4.37, 7.43], [-4.37, 6.55, 8.47], [-4.37, 4.37, 9.96], [-2.19, 6.55, 9.96], [-2.19, 4.37, 11.45], [-4.37, 6.55, 12.44], [-2.18, 4.37, 14.64], [-4.37, 6.55, 15.64], [-4.37, 4.37, 17.14], [-2.18, 6.55, 17.14], [-2.18, 4.37, 18.63], [-4.37, 6.55, 19.63], [-2.18, 4.37, 21.83], [-4.39, 6.57, 22.83], [-4.33, 4.44, 24.31], [-2.24, 6.53, 24.32], [-2.01, 4.26, 25.67], [-3.83, 5.86, 27.44], [-6.55, 4.37, 7.43], [-8.74, 6.55, 8.47], [-4.37, 8.73, 9.96], [-6.56, 6.55, 9.96], [-2.19, 8.74, 11.45], [-8.74, 6.55, 12.44], [-2.18, 8.74, 14.64], [-8.74, 6.55, 15.64], [-4.37, 8.74, 17.14], [-6.55, 6.55, 17.14], [-2.18, 8.74, 18.63], [-8.74, 6.55, 19.63], [-2.18, 8.74, 21.83], [-8.75, 6.55, 22.87], [-4.41, 8.75, 24.46], [-6.58, 6.58, 24.46], [-2.15, 8.7, 25.88], [-9.35, 7.07, 27.31], [-10.92, 8.74, 7.43], [0.0, 2.18, 8.47], [-8.74, 13.1, 9.96], [2.18, 2.18, 9.96], [-10.93, 8.74, 11.45], [0.0, 2.18, 12.44], [-10.92, 8.74, 14.64], [0.0, 2.18, 15.64], [0.0, 0.0, 17.14], [2.18, 2.18, 17.14], [-10.92, 8.74, 18.63], [0.0, 2.18, 19.63], [-10.92, 8.74, 21.83], [0.01, 2.18, 22.72], [4.3, 4.39, 24.3], [2.16, 2.24, 24.3], [-11.07, 8.87, 25.74], [-0.08, 2.14, 27.27], [2.19, 4.37, 7.43], [0.0, 6.55, 8.47], [-0.0, 4.37, 9.96], [-2.19, 2.18, 9.96], [2.18, 4.37, 11.45], [0.0, 6.55, 12.44], [2.18, 4.37, 14.64], [0.0, 6.55, 15.64], [0.0, 4.37, 17.14], [-2.18, 2.18, 17.14], [2.18, 4.37, 18.63], [0.0, 6.55, 19.63], [2.18, 4.37, 21.83], [0.0, 6.58, 22.86], [0.09, 4.3, 24.23], [-2.09, 2.12, 24.26], [2.16, 4.38, 25.77], [0.04, 6.63, 26.55], [2.09, 4.35, 40.62], [-1.78, 1.66, 38.38], [0.89, 5.54, 37.21], [2.11, 4.33, 36.06], [-1.77, 1.65, 33.8], [2.09, 4.34, 31.52], [0.86, 5.56, 30.32], [-1.8, 1.66, 29.23], [-0.09, 2.16, 40.62], [0.4, 3.85, 38.38], [-1.3, 3.36, 37.21], [-0.08, 2.14, 36.06], [0.41, 3.83, 33.8], [-0.1, 2.16, 31.52], [-1.31, 3.37, 30.36], [0.38, 3.86, 29.23], [-8.1, 12.36, 40.62], [-11.98, 9.67, 38.38], [-0.57, 0.45, 37.21], [-8.09, 12.34, 36.06], [-11.97, 9.66, 33.8], [-8.1, 12.35, 31.51], [-0.58, 0.46, 30.35], [-11.99, 9.7, 29.26], [-7.38, 9.45, 40.62], [-6.88, 11.13, 38.38], [-8.58, 10.64, 37.21], [-7.36, 9.42, 36.06], [-6.87, 11.11, 33.8], [-7.38, 9.45, 31.52], [-8.59, 10.65, 30.34], [-6.9, 11.12, 29.19], [-10.29, 10.17, 40.62], [-9.79, 11.86, 38.38], [1.62, 2.63, 37.21], [-10.27, 10.15, 36.06], [-9.78, 11.84, 33.8], [-10.28, 10.16, 31.51], [1.6, 2.64, 30.35], [-9.82, 11.87, 29.22], [-9.56, 7.26, 40.62], [-9.07, 8.95, 38.38], [-10.76, 8.46, 37.21], [-9.55, 7.24, 36.06], [-9.05, 8.93, 33.8], [-9.56, 7.26, 31.5], [-10.76, 8.46, 30.32], [-9.06, 8.97, 29.19], [-4.46, 8.72, 40.62], [-8.34, 6.03, 38.38], [-5.66, 9.91, 37.21], [-4.45, 8.7, 36.06], [-8.33, 6.02, 33.8], [-4.47, 8.72, 31.57], [-5.67, 9.93, 30.36], [-8.3, 5.99, 29.25], [-6.65, 6.53, 40.62], [-6.15, 8.22, 38.38], [-7.85, 7.73, 37.21], [-6.63, 6.51, 36.06], [-6.14, 8.2, 33.8], [-6.66, 6.53, 31.57], [-7.87, 7.74, 30.36], [-6.15, 8.22, 29.29], [-1.55, 7.99, 40.62], [-5.43, 5.31, 38.38], [-7.12, 4.82, 37.21], [-1.54, 7.97, 36.06], [-5.41, 5.29, 33.8], [-1.53, 7.96, 31.54], [-7.13, 4.83, 30.45], [-5.5, 5.33, 29.28], [-0.82, 5.08, 40.62], [-0.33, 6.76, 38.38], [-2.02, 6.27, 37.21], [-0.81, 5.05, 36.06], [-0.32, 6.75, 33.8], [-0.81, 5.07, 31.52], [-2.04, 6.29, 30.35], [-0.36, 6.75, 29.14], [-3.73, 5.81, 40.62], [-3.24, 7.49, 38.38], [-4.94, 7.0, 37.21], [-3.72, 5.78, 36.06], [-3.23, 7.47, 33.8], [-3.73, 5.79, 31.54], [-4.95, 7.01, 30.4], [-3.27, 7.56, 29.28], [-3.01, 2.89, 40.62], [-2.51, 4.58, 38.38], [-4.21, 4.09, 37.21], [-2.99, 2.87, 36.06], [-2.5, 4.56, 33.8], [-3.01, 2.87, 31.52], [-4.23, 4.09, 30.33], [-2.52, 4.61, 29.29]], "largest_force_eV_per_A": 0.058}, "run_times": ["structure search with the learned potential PET-MAD and D3 (186 atoms): 152 s on 16 vCPUs (Intel Xeon).", "r²SCAN+rVV10 potentials and edges of a bulk crystal in our DFT code (6 atoms): 5 s on 16 vCPUs (AMD EPYC).", "HSE06 band edges of a bulk crystal in our DFT code (6 atoms): 6 s on 16 vCPUs (AMD EPYC).", "r²SCAN+rVV10 relaxation of a slab in our DFT code, 5 runs (90 to 186 atoms): 121 to 1,354 s each on 16 vCPUs (Intel Xeon).", "r²SCAN+rVV10 single point of a slab in our DFT code, 5 runs (90 to 186 atoms): 113 to 494 s each on 16 vCPUs (Intel Xeon)."]}